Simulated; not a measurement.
{"subject": "a clean grain boundary", "material": "TiSi2 (C54)", "boundary": "(023) twin boundary", "method": "Plane-wave PAW DFT in our DFT code, at 0 K, without vibrations or spin–orbit coupling. The cell is a periodic bicrystal of 126 atoms, with two equivalent boundaries about 13 Å apart. r²SCAN relaxed its atoms (to 0.01 eV/Å, from a shaken start in place of the program's test for saddles) and its third vector, with the other two held at r²SCAN's bulk lattice. The boundary's energy is the bicrystal's excess over the perfect crystal, on the same k-points in the plane. The work of separation is the energy to part one boundary into two faces in the same repeat, so it has no plastic work and no larger reconstruction. The faces are as the cut leaves them, and may keep part of the boundary. r²SCAN relaxed the faces on a coarser mesh, and their energy is on the bicrystal's. The values in PBEsol and RPBE are single points on r²SCAN's structures, scaled evenly to each method's own bulk volume. The bicrystal's mesh has 54 k-points, a Gaussian smearing of 0.15 eV is extrapolated to none, and the smooth cutoff's middle is 450 eV in r²SCAN, 450 eV in PBEsol and 450 eV in RPBE. The search for lower electronic states was on for these energies.", "search": "Potentials only proposed the structures. 1,664 trials, many with annealing, varied the grains' slide and the boundary's number of atoms, in one coincidence cell alone, at the crystal's own composition. Most ran on the learned potential NEP89, and the learned potential PET-MAD ranked the best. The first two searches, which were independent, ended on the same energy. r²SCAN relaxed 4 candidates, and this is the lowest that ended soundly, or the simplest within 0.003 J/m² plus 0.7% of it. The cut is the weakest that the potential found among 115 flat and wavy ones, with the two weakest compared in r²SCAN.", "lab_check": "Our energies of conducting compounds' boundaries have no lab check, as we found no usable measurement.", "our_tests": "These are of samples from all our crystals. Of 62 boundaries searched again, about three times as long and from other seeds, 4 fell by 3 to 5% in energy and no other by over 1%. In 30, grains 1.7 times as thick changed the energy by 1.3% on average (at most 6.5%), and the excess volume by 0.03 Å (10% of its mean). Relaxing 13 again, with no symmetry and the program's own tolerances and test for saddles, left 12 within 0.5%, while one grain of the other transformed. On six, VASP's r²SCAN was within 3% of our DFT code's in the work of separation, and in the energy within 4%, or 0.003 J/m² for a twin of 0.02.", "doubts": ["Its work of separation is an upper bound, as a larger repeat or a further search may find a weaker cut."], "geometry": {"relation": "The upper grain is the lower one turned by 180° about the boundary's normal.", "disorientation_deg": 69, "lower_grain's_directions": {"x": "[100]", "y": "[03-2]"}, "r²SCAN_lattice_constants_A": [4.779, 8.228, 8.521], "space_group": "Fddd", "in_series": ["twins by 180° about the boundary's normal"]}, "boundary_energy_J_m2": {"r²SCAN": 1.582, "PBEsol": 1.674, "RPBE": 1.457}, "work_of_separation_J_m2": {"r²SCAN": 2.62, "PBEsol": 3.04, "RPBE": 2.23}, "agreement": "The methods agree on the sign of the boundary's energy, and span 14% of r²SCAN's value. The methods agree on the sign of the work of separation, and span 31% of r²SCAN's value.", "r²SCAN_form": {"about": "A bond joins unlike atoms within 3.47 Å, so any between like atoms go uncounted. An atom is disturbed if its nearest shells, of twelve or more atoms, lie, as a root mean square, over a tenth of the shortest bond from their places in either grain. A hole's radius is the distance from its middle to the nearest nucleus. Counts are for one boundary.", "excess_volume_A3_per_A2": 0.25, "repeat_in_coincidence_cells": 1, "repeat's_area_A2": 71.7, "the_boundary's_plane_is": "no mirror or glide plane", "disturbed_atoms_per_nm2": 43.3, "net_bonds_missing_per_nm2": 2.8, "bonds_cut_in_separation_per_nm2": 27.9, "shortest_distances_A": {"bicrystal": {"Si–Si": 2.31, "Si–Ti": 2.44, "Ti–Ti": 3.0}, "bulk": {"Si–Si": 2.52, "Si–Ti": 2.55, "Ti–Ti": 3.19}}, "roomiest_hole's_radius_A": {"bicrystal": 2.14, "bulk": 1.74}}, "r²SCAN_sites": {"about": "The 12 most disturbed of the boundary's unlike sites, and then the bulk's.", "columns": ["element", "height_over_the_boundary_A", "in_each_repeat", "bonds", "shortest_bond_A", "mean_bond_A", "voronoi_volume_A3", "bader_charge_e"], "rows": [["Si", -0.1, 1, 4, 2.53, 2.69, 14.5, -0.64], ["Si", 0.07, 1, 5, 2.49, 2.76, 13.5, -0.79], ["Si", 0.71, 1, 5, 2.44, 2.77, 14.1, -0.44], ["Si", 0.11, 1, 5, 2.47, 2.57, 13.6, -1.08], ["Ti", -0.17, 1, 10, 2.62, 2.76, 15.7, 1.26], ["Si", -1.27, 1, 4, 2.55, 2.79, 15.3, -0.52], ["Si", 1.18, 1, 5, 2.52, 2.78, 14.3, -0.64], ["Si", -1.17, 1, 4, 2.53, 2.65, 14.1, -0.54], ["Ti", -1.35, 1, 8, 2.49, 2.6, 14.4, 1.16], ["Si", 1.59, 1, 5, 2.62, 2.73, 14.9, -0.73], ["Ti", 0.5, 1, 10, 2.65, 2.82, 16.6, 1.28], ["Ti", -0.57, 1, 12, 2.59, 2.89, 16.5, 1.3], ["Ti", "bulk", null, 10, 2.55, 2.67, 14.0, 1.25], ["Si", "bulk", null, 5, 2.55, 2.67, 13.9, -0.62]]}, "r²SCAN_other_forms": [{"repeat_in_coincidence_cells": 1, "boundary_energy_J_m2": 1.589, "excess_volume_A3_per_A2": 0.2}, {"repeat_in_coincidence_cells": 1, "boundary_energy_J_m2": 1.61, "excess_volume_A3_per_A2": 0.22}], "r²SCAN_structure": {"about": "The relaxed bicrystal, in Cartesian Å. One boundary lies at z = 12.52, and the other at about 0.", "cell": [[4.779, 0.0, 0.0], [-2.389, 14.998, 0.0], [0.0, 0.0, 25.05]], "atoms": ["Si 1.11 5.80 0.07", "Si 2.48 2.17 0.11", "Ti 0.13 3.30 0.50", "Si -1.05 14.05 0.60", "Si 1.02 8.02 0.71", "Ti 3.77 0.24 1.17", "Si -0.05 11.16 1.18", "Si 2.61 4.34 1.38", "Si -1.24 8.55 1.59", "Ti 2.44 12.33 1.97", "Si 1.27 1.35 1.97", "Si -0.05 5.41 2.21", "Ti 1.24 9.53 2.61", "Si 0.12 13.42 2.65", "Si 3.69 2.54 2.76", "Ti 2.39 6.56 2.85", "Si -1.17 10.51 3.27", "Si -2.31 14.64 3.44", "Ti 1.28 3.62 3.53", "Si 0.01 7.57 3.64", "Si 1.25 11.75 4.12", "Ti 2.48 0.75 4.16", "Si 3.63 4.69 4.31", "Si 2.46 8.74 4.62", "Ti -1.13 12.84 4.81", "Si 0.08 1.83 4.92", "Si 1.26 5.92 5.08", "Ti 0.09 9.87 5.36", "Si 1.26 13.95 5.54", "Si 2.46 3.02 5.73", "Ti -1.11 6.98 5.89", "Si 2.49 10.99 6.13", "Si 1.29 0.14 6.37", "Ti 0.08 4.12 6.48", "Si 1.28 8.06 6.68", "Si 0.10 12.17 6.95", "Ti 3.66 1.21 7.11", "Si 2.44 5.23 7.21", "Si -1.11 9.24 7.52", "Ti 2.49 13.28 7.68", "Si 1.26 2.31 7.87", "Si 0.04 6.40 8.06", "Ti 1.27 10.33 8.28", "Si 0.12 14.35 8.44", "Si 3.60 3.53 8.60", "Ti 2.43 7.51 8.87", "Si -1.13 11.44 9.01", "Si 0.11 0.58 9.29", "Ti 1.27 4.61 9.36", "Si 0.06 8.57 9.70", "Si 1.34 12.54 9.86", "Ti 2.47 1.64 10.09", "Si 3.69 5.77 10.22", "Si 2.46 9.90 10.54", "Ti -1.09 13.69 10.55", "Si -0.02 2.79 10.59", "Si 1.23 6.73 10.92", "Ti 0.03 10.82 11.18", "Si 1.41 14.58 11.26", "Si 2.67 3.92 11.35", "Ti -1.11 8.05 11.96", "Ti 0.19 4.79 12.35", "Si 1.25 2.02 12.42", "Si 1.28 9.19 12.60", "Si -0.09 12.83 12.63", "Ti 2.26 11.69 13.03", "Si 3.44 0.94 13.12", "Si 1.37 6.97 13.23", "Ti -1.38 14.76 13.70", "Si 2.44 3.84 13.71", "Si -0.22 10.65 13.90", "Si 3.63 6.45 14.11", "Ti -0.05 2.67 14.50", "Si 1.12 13.65 14.50", "Si 2.44 9.59 14.73", "Ti 1.15 5.47 15.14", "Si 2.27 1.58 15.18", "Si -1.30 12.46 15.28", "Ti 0.00 8.44 15.37", "Si 3.56 4.49 15.80", "Si 4.70 0.36 15.96", "Ti 1.11 11.38 16.05", "Si 2.38 7.42 16.17", "Si 1.14 3.25 16.64", "Ti -0.09 14.25 16.69", "Si -1.24 10.30 16.84", "Si -0.07 6.26 17.14", "Ti 3.52 2.16 17.33", "Si 2.31 13.17 17.45", "Si 1.13 9.08 17.61", "Ti 2.30 5.13 17.89", "Si 1.13 1.05 18.07", "Si -0.07 11.98 18.26", "Ti 3.50 8.02 18.41", "Si -0.10 4.01 18.66", "Si 1.10 14.86 18.89", "Ti 2.31 10.88 19.00", "Si 1.11 6.94 19.21", "Si 2.29 2.83 19.47", "Ti -1.27 13.79 19.64", "Si -0.05 9.77 19.74", "Si 3.50 5.75 20.04", "Ti -0.10 1.71 20.21", "Si 1.13 12.69 20.39", "Si 2.35 8.60 20.59", "Ti 1.12 4.67 20.81", "Si 2.26 0.64 20.96", "Si -1.21 11.47 21.12", "Ti -0.05 7.49 21.40", "Si 3.51 3.56 21.54", "Si 2.28 14.42 21.82", "Ti 1.12 10.38 21.89", "Si 2.33 6.43 22.22", "Si 1.05 2.46 22.38", "Ti -0.08 13.35 22.61", "Si -1.30 9.23 22.74", "Si -0.07 5.10 23.06", "Ti 3.48 1.31 23.07", "Si 2.40 12.21 23.11", "Si 1.16 8.27 23.45", "Ti 2.36 4.18 23.70", "Si 0.98 0.42 23.78", "Si -0.28 11.08 23.88", "Ti 3.50 6.95 24.48", "Ti 2.20 10.21 24.88", "Si 1.14 12.98 24.95"]}, "run_times": ["search for the boundary's low forms, on the learned potential NEP89 (in LAMMPS) and the learned potential PET-MAD, 2 runs: 1,447 to 1,701 s each on 16 vCPUs (AMD EPYC).", "r²SCAN relaxation of the bulk, in our DFT code (6 atoms): 95 s on 16 vCPUs (AMD EPYC).", "r²SCAN relaxation of one form of the boundary, with single points of it and of the perfect crystal, in our DFT code, 2 runs (132 atoms): 304 to 345 s each on 32 vCPUs (AMD EPYC).", "r²SCAN relaxation of one form of the boundary, with single points of it and of the perfect crystal, in our DFT code, 2 runs (126 atoms): 638 to 855 s each on 16 vCPUs (AMD EPYC, Intel Xeon).", "r²SCAN single points of the bicrystal and the perfect crystal, in our DFT code, 3 runs (126 to 132 atoms): 570 to 1,355 s each on 32 vCPUs (AMD EPYC).", "search for the weakest cut, on the learned potential PET-MAD (126 atoms): 170 s on 16 vCPUs (Intel Xeon).", "r²SCAN relaxation and single point of the cleaved cell, in our DFT code, 2 runs (126 atoms): 1,208 to 1,376 s each on 32 vCPUs (AMD EPYC).", "PBEsol relaxation of the bulk, in our DFT code (6 atoms): 78 s on 16 vCPUs (AMD EPYC).", "PBEsol single points of the bicrystal and the perfect crystal, in our DFT code (126 atoms): 1,317 s on 16 vCPUs (AMD EPYC).", "PBEsol single point of the cleaved cell, in our DFT code (126 atoms): 477 s on 32 vCPUs (AMD EPYC).", "RPBE relaxation of the bulk, in our DFT code (6 atoms): 65 s on 16 vCPUs (AMD EPYC).", "RPBE single points of the bicrystal and the perfect crystal, in our DFT code (126 atoms): 792 s on 16 vCPUs (AMD EPYC).", "RPBE single point of the cleaved cell, in our DFT code (126 atoms): 554 s on 32 vCPUs (Intel Xeon)."]}